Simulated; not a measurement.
{"formula": "Au2B2SeS3", "space_group": "C2", "property": "effective masses", "method": {"name": "r²SCAN without spin–orbit coupling or phonons, as the bare bands' conductivity masses, averaged over each edge's carriers at 300 K", "program": "The DFT code and BoltzTraP2 26.3.1", "known_error": "In our tests against HSE06 with spin–orbit coupling, r²SCAN's mean masses were 8% off for the electrons of 12 semiconductors and 13% off for the holes of nine, which were mostly too light."}, "notes": ["A carrier's mass is the harmonic mean over directions.", "The distance to the next band is the least at one k-point, among the states within 0.1 eV of the edge.", "Spin–orbit coupling on its heavy atoms can change the masses markedly.", "Coordinates of k are in the reciprocal axes of the conventional cell.", "The remaining notes are on the crystal's structure and ground state.", "The gap in r²SCAN is typically 20 to 30% too narrow, by our tests.", "With spin–orbit coupling a gap in r²SCAN is usually too narrow, so it needn't be nearer the real one than the gap without."], "caution": "The crystal's structure or ground state is in some doubt; see the notes after the results.", "values": {"electron_mass_mₑ": 0.31, "electron_masses_by_direction_mₑ": {"at 7° from c": 0.24, "at 7° from the normal to the bc plane": 0.34, "along b": 0.36}, "electron_density_of_states_mass_mₑ": 0.29, "effective_density_of_conduction_states_at_300_K_per_cm3": 4e+18, "conduction_bottom_at": "Γ", "distance_to_the_next_conduction_band_eV": 0.24, "hole_mass_mₑ": 0.68, "hole_masses_by_direction_mₑ": {"at 6° from a": 0.47, "at 6° from the normal to the ab plane": 0.74, "along b": 1.1}, "hole_density_of_states_mass_mₑ": 1.1, "effective_density_of_valence_states_at_300_K_per_cm3": 3e+19, "valence_top_at": "near k = (0.77, 0, −0.34)", "distance_to_the_next_valence_band_eV": 0.41}, "structure": {"cell": {"a": 10.581, "b": 5.369, "c": 5.576, "beta": 122.32}, "sites": [["Au", "4c", 0.1214, 0, 0.8038], ["B", "4c", 0.1324, 0.5211, 0.3888], ["Se", "2a", 0, 0.7155, 0], ["S", "2b", 0, 0.3689, 0.5], ["S", "4c", 0.2295, 0.2528, 0.3184]], "relaxed_in": "r²SCAN", "starting_structure": "a guess, made by putting other elements into a known structure and scaling its cell"}, "ground_state": {"method": "r²SCAN", "program": "dft", "energy_above_hull_meV_per_atom": 252, "magnetic_order": "none"}, "notes_on_the_results": {"notes": ["The remaining notes are on the crystal's structure and ground state.", "The crystal's relaxation moved far from the starting structure.", "Started from a learned potential's guess instead, DFT relaxes the crystal into another form, with space group C2 and 16.65 Å³ per atom, which is 5 meV per atom lower, and which the energy above the hull doesn't count."]}, "run_times": {"this_property": ["r²SCAN single point with band energies, 2 runs (8 atoms, 72 k-points): 8 s (bands at 1 k-point) and 21 s (bands at 121 k-points) on 4 vCPUs (AMD EPYC).", "r²SCAN single point with band energies, 4 runs (8 atoms, 72 k-points): from 10 s (bands at 320 k-points) to 16 s (bands at 288 k-points) on 16 vCPUs (AMD EPYC), summing to 52 s.", "BoltzTraP2, band interpolation and Boltzmann transport (8 atoms, 5 bands, 625 irreducible k-points): 7 s on 4 vCPUs (AMD EPYC).", "Together these used 16 vCPU-minutes."]}}